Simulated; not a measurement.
{"series": "The 180° wall on (10-10), the zigzag inversion boundary IDB*, in AlN alloyed with Ga, in arrangement 3", "what_changes": "the share of its Al that is replaced", "about": "These values are gathered from the members' own records, and the series may have further members that aren't given here. A pair of members is compared in the methods that have both. The methods disagree on it if two put it in opposite orders, each by more than any stated margin, and it's otherwise too close to tell if one is within that margin. Signs are counted likewise. A percentage is null where the mean size is within the margin. Agreement between methods doesn't show that they're right.", "quantities": [{"quantity": "the wall's energy, in mJ/m²", "methods_and_checks": ["Plane-wave PAW DFT at 0 K in the DFT code. The structures are r²SCAN+rVV10's, and the other methods are single points on those, scaled to their own lattices. No directly measured wall energy was found to check these against."], "members": [{"member": "8.3%", "r²SCAN+rVV10": 266.0, "r²SCAN": 253.0, "PBEsol": 260.0, "LDA": 275.0, "HSE06": 256.0}, {"member": "16.7%", "r²SCAN+rVV10": 277.0, "r²SCAN": 263.0, "PBEsol": 269.0, "LDA": 284.0, "HSE06": 264.0}, {"member": "25.0%", "r²SCAN+rVV10": 285.0, "r²SCAN": 272.0, "PBEsol": 276.0, "LDA": 292.0, "HSE06": 272.0}, {"member": "33.3%", "r²SCAN+rVV10": 297.0, "r²SCAN": 283.0, "PBEsol": 286.0, "LDA": 302.0, "HSE06": 281.0}, {"member": "41.7%", "r²SCAN+rVV10": 307.0, "r²SCAN": 292.0, "PBEsol": 294.0, "LDA": 311.0, "HSE06": 289.0}, {"member": "50.0%", "r²SCAN+rVV10": 313.0, "r²SCAN": 298.0, "PBEsol": 299.0, "LDA": 317.0, "HSE06": 294.0}, {"member": "58.3%", "r²SCAN+rVV10": 323.0, "r²SCAN": 307.0, "PBEsol": 306.0, "LDA": 325.0, "HSE06": 302.0}, {"member": "66.7%", "r²SCAN+rVV10": 328.0, "r²SCAN": 312.0, "PBEsol": 310.0, "LDA": 330.0, "HSE06": 306.0}, {"member": "75.0%", "r²SCAN+rVV10": 334.0, "r²SCAN": 317.0, "PBEsol": 314.0, "LDA": 334.0, "HSE06": 311.0}, {"member": "83.3%", "r²SCAN+rVV10": 337.0, "r²SCAN": 321.0, "PBEsol": 316.0, "LDA": 338.0, "HSE06": 314.0}, {"member": "91.7%", "r²SCAN+rVV10": 341.0, "r²SCAN": 324.0, "PBEsol": 318.0, "LDA": 341.0, "HSE06": 317.0}], "agreement": {"margin": 10.0, "all methods": {"on_each_member's_sign": {"agree": 11, "disagree": 0}, "on_each_pair's_order": {"agree": 40, "disagree": 0, "too_close_to_tell": 15}}, "r²SCAN against r²SCAN+rVV10": {"on_each_member's_sign": {"agree": 11, "disagree": 0}, "on_each_pair's_order": {"agree": 43, "disagree": 0, "too_close_to_tell": 12}, "mean_difference": -15.1, "mean_absolute_difference_as_percent_of_the_mean_size": 4.9, "mean_absolute_difference_in_changes_between_members_as_percent_of_their_mean_size": 5.6}, "PBEsol against r²SCAN+rVV10": {"on_each_member's_sign": {"agree": 11, "disagree": 0}, "on_each_pair's_order": {"agree": 40, "disagree": 0, "too_close_to_tell": 15}, "mean_difference": -14.5, "mean_absolute_difference_as_percent_of_the_mean_size": 4.7, "mean_absolute_difference_in_changes_between_members_as_percent_of_their_mean_size": 22.4}, "LDA against r²SCAN+rVV10": {"on_each_member's_sign": {"agree": 11, "disagree": 0}, "on_each_pair's_order": {"agree": 42, "disagree": 0, "too_close_to_tell": 13}, "mean_difference": 3.73, "mean_absolute_difference_as_percent_of_the_mean_size": 1.2, "mean_absolute_difference_in_changes_between_members_as_percent_of_their_mean_size": 11.8}, "HSE06 against r²SCAN+rVV10": {"on_each_member's_sign": {"agree": 11, "disagree": 0}, "on_each_pair's_order": {"agree": 42, "disagree": 0, "too_close_to_tell": 13}, "mean_difference": -18.4, "mean_absolute_difference_as_percent_of_the_mean_size": 5.9, "mean_absolute_difference_in_changes_between_members_as_percent_of_their_mean_size": 18.5}}}, {"quantity": "the mean barrier to one step of the wall, in mJ/m²", "methods_and_checks": ["Plane-wave PAW DFT at 0 K in the DFT code. The structures are r²SCAN+rVV10's, and the other methods are single points on those, scaled to their own lattices. These barriers are for a periodic cell, and none has been checked against a measurement. In AlN eight defects' effects on one changed by 100% of their mean size, on average, in a cell of twice the area. The wall was held flat, so that all the rows of atoms in one plane reverse together. A wall that moves row by row meets lower barriers."], "members": [{"member": "8.3%", "r²SCAN+rVV10": 559.0, "r²SCAN": 558.0, "PBEsol": 513.0, "LDA": 540.0, "HSE06": 553.0}, {"member": "16.7%", "r²SCAN+rVV10": 569.0, "r²SCAN": 568.0, "PBEsol": 523.0, "LDA": 550.0, "HSE06": 564.0}, {"member": "25.0%", "r²SCAN+rVV10": 575.0, "r²SCAN": 573.0, "PBEsol": 529.0, "LDA": 556.0, "HSE06": 570.0}, {"member": "33.3%", "r²SCAN+rVV10": 566.0, "r²SCAN": 565.0, "PBEsol": 523.0, "LDA": 550.0, "HSE06": 562.0}, {"member": "41.7%", "r²SCAN+rVV10": 569.0, "r²SCAN": 568.0, "PBEsol": 527.0, "LDA": 554.0, "HSE06": 566.0}, {"member": "50.0%", "r²SCAN+rVV10": 564.0, "r²SCAN": 562.0, "PBEsol": 523.0, "LDA": 551.0, "HSE06": 562.0}, {"member": "58.3%", "r²SCAN+rVV10": 585.0, "r²SCAN": 582.0, "PBEsol": 542.0, "LDA": 570.0, "HSE06": 583.0}, {"member": "66.7%", "r²SCAN+rVV10": 569.0, "r²SCAN": 567.0, "PBEsol": 530.0, "LDA": 558.0, "HSE06": 569.0}, {"member": "75.0%", "r²SCAN+rVV10": 581.0, "r²SCAN": 579.0, "PBEsol": 540.0, "LDA": 569.0, "HSE06": 581.0}, {"member": "83.3%", "r²SCAN+rVV10": 566.0, "r²SCAN": 564.0, "PBEsol": 530.0, "LDA": 559.0, "HSE06": 567.0}, {"member": "91.7%", "r²SCAN+rVV10": 566.0, "r²SCAN": 564.0, "PBEsol": 532.0, "LDA": 561.0, "HSE06": 568.0}], "agreement": {"margin": 10.0, "all methods": {"on_each_member's_sign": {"agree": 11, "disagree": 0}, "on_each_pair's_order": {"agree": 13, "disagree": 0, "too_close_to_tell": 42}}, "r²SCAN against r²SCAN+rVV10": {"on_each_member's_sign": {"agree": 11, "disagree": 0}, "on_each_pair's_order": {"agree": 18, "disagree": 0, "too_close_to_tell": 37}, "mean_difference": -1.73, "mean_absolute_difference_as_percent_of_the_mean_size": 0.3, "mean_absolute_difference_in_changes_between_members_as_percent_of_their_mean_size": null}, "PBEsol against r²SCAN+rVV10": {"on_each_member's_sign": {"agree": 11, "disagree": 0}, "on_each_pair's_order": {"agree": 13, "disagree": 0, "too_close_to_tell": 42}, "mean_difference": -41.5, "mean_absolute_difference_as_percent_of_the_mean_size": 7.3, "mean_absolute_difference_in_changes_between_members_as_percent_of_their_mean_size": null}, "LDA against r²SCAN+rVV10": {"on_each_member's_sign": {"agree": 11, "disagree": 0}, "on_each_pair's_order": {"agree": 14, "disagree": 0, "too_close_to_tell": 41}, "mean_difference": -13.7, "mean_absolute_difference_as_percent_of_the_mean_size": 2.4, "mean_absolute_difference_in_changes_between_members_as_percent_of_their_mean_size": null}, "HSE06 against r²SCAN+rVV10": {"on_each_member's_sign": {"agree": 11, "disagree": 0}, "on_each_pair's_order": {"agree": 17, "disagree": 0, "too_close_to_tell": 38}, "mean_difference": -2.18, "mean_absolute_difference_as_percent_of_the_mean_size": 0.5, "mean_absolute_difference_in_changes_between_members_as_percent_of_their_mean_size": null}}}]}